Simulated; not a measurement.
{"material": "A free film of non-polar orthorhombic (Pbcn) ZrO2 with (100) faces, 6 layers of cations thick, at -3% biaxial strain, bare", "series": ["A free film of non-polar orthorhombic (Pbcn) ZrO2 with (100) faces, 6 layers of cations thick, bare. What changes is the strain.", "A free film of ZrO2 with faces that come from the fluorite cube's {100}, 6 layers of cations thick, at -3% biaxial strain, bare. What changes is the phase and its face.", "A free film of a compound in the phase non-polar orthorhombic (Pbcn) with (100) faces, 6 layers of cations thick, at -3% biaxial strain, bare. What changes is the compound."], "method": "Plane-wave PAW r²SCAN+rVV10 in VASP 6.6.1, with static nuclei, on structures that the learned potential PET-MAD proposed.", "no_result": "Under this strain the crystal itself leaves its phase in r²SCAN+rVV10, and relaxes to Ccce.", "run_times": ["a crystal's r²SCAN+rVV10 relaxation in VASP, with steps from PET-MAD, 3 runs (12 atoms): 714 to 1,461 s each on 16 vCPUs (AMD EPYC, Intel Xeon)."]}